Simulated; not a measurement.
{"series": "OH replaced by F, on α-cristobalite SiO₂(101) with 4.9 single silanols per nm²", "what_changes": "the coverage", "about": "These values are gathered from the members' own records, and the series may have further members that aren't given here. A pair of members is compared in the methods that have both. The methods disagree on it if two put it in opposite orders, each by more than any stated margin, and it's otherwise too close to tell if one is within that margin. Signs are counted likewise. A percentage is null where the mean size is within the margin. Agreement between methods doesn't show that they're right.", "quantities": [{"quantity": "the mean energy of OH(surface) + HF(g) → F(surface) + H₂O(g), in eV", "methods_and_checks": ["r²SCAN+rVV10, on the lowest structures that a search on learned potentials and DFT's relaxations found. A mean or a change counts from the starting surface. RPBE, rev-vdW-DF2 and HSE06 are single points on the r²SCAN+rVV10 structures and lattice, and of those only rev-vdW-DF2 has dispersion. The cell keeps the untreated lattice, so a modified layer can be strained. Energies have no zero-point, thermal or spin–orbit terms, and none is a barrier. These values haven't been checked against measurements."], "members": [{"member": "0.6 per nm², or 1/4 for each (1×1) cell of the unreconstructed face", "note": "The added atoms lie on the surface, and break none of its back bonds.", "r²SCAN+rVV10": -0.35, "RPBE": -0.45, "rev-vdW-DF2": -0.31, "HSE06": -0.39}, {"member": "1.2 per nm², or 1/2 for each (1×1) cell of the unreconstructed face", "note": "The added atoms lie on the surface, and break none of its back bonds.", "r²SCAN+rVV10": -0.35, "RPBE": -0.43, "rev-vdW-DF2": -0.32, "HSE06": -0.38}, {"member": "2.5 per nm², or 1 for each (1×1) cell of the unreconstructed face", "note": "The added atoms lie on the surface, and break none of its back bonds.", "r²SCAN+rVV10": -0.35, "RPBE": -0.42, "rev-vdW-DF2": -0.31, "HSE06": -0.37}, {"member": "3.7 per nm², or 3/2 for each (1×1) cell of the unreconstructed face", "note": "The added atoms lie on the surface, and break none of its back bonds.", "r²SCAN+rVV10": -0.34, "RPBE": -0.41, "rev-vdW-DF2": -0.31, "HSE06": -0.37}, {"member": "4.9 per nm², or 2 for each (1×1) cell of the unreconstructed face", "note": "The added atoms lie on the surface, and break none of its back bonds.", "r²SCAN+rVV10": -0.34, "RPBE": -0.4, "rev-vdW-DF2": -0.31, "HSE06": -0.36}], "agreement": {"margin": 0.03, "all methods": {"on_each_member's_sign": {"agree": 5, "disagree": 0}, "on_each_pair's_order": {"agree": 0, "disagree": 0, "too_close_to_tell": 10}}, "RPBE against r²SCAN+rVV10": {"on_each_member's_sign": {"agree": 5, "disagree": 0}, "on_each_pair's_order": {"agree": 0, "disagree": 0, "too_close_to_tell": 10}, "mean_difference": -0.076, "mean_absolute_difference_as_percent_of_the_mean_size": 22.0, "mean_absolute_difference_in_changes_between_members_as_percent_of_their_mean_size": null}, "rev-vdW-DF2 against r²SCAN+rVV10": {"on_each_member's_sign": {"agree": 5, "disagree": 0}, "on_each_pair's_order": {"agree": 0, "disagree": 0, "too_close_to_tell": 10}, "mean_difference": 0.034, "mean_absolute_difference_as_percent_of_the_mean_size": 9.8, "mean_absolute_difference_in_changes_between_members_as_percent_of_their_mean_size": null}, "HSE06 against r²SCAN+rVV10": {"on_each_member's_sign": {"agree": 5, "disagree": 0}, "on_each_pair's_order": {"agree": 0, "disagree": 0, "too_close_to_tell": 10}, "mean_difference": -0.028, "mean_absolute_difference_as_percent_of_the_mean_size": 8.1, "mean_absolute_difference_in_changes_between_members_as_percent_of_their_mean_size": null}}}, {"quantity": "the rise of the vacuum level over the slab's inside, in eV", "methods_and_checks": ["r²SCAN+rVV10, on the lowest structures that a search on learned potentials and DFT's relaxations found. A mean or a change counts from the starting surface. RPBE, rev-vdW-DF2 and HSE06 are single points on the r²SCAN+rVV10 structures and lattice, and of those only rev-vdW-DF2 has dispersion. The cell keeps the untreated lattice, so a modified layer can be strained. Energies have no zero-point, thermal or spin–orbit terms, and none is a barrier. These values haven't been checked against measurements."], "members": [{"member": "0.6 per nm², or 1/4 for each (1×1) cell of the unreconstructed face", "r²SCAN+rVV10": 0.07, "RPBE": 0.06, "rev-vdW-DF2": 0.06, "HSE06": 0.07}, {"member": "1.2 per nm², or 1/2 for each (1×1) cell of the unreconstructed face", "r²SCAN+rVV10": 0.15, "RPBE": 0.14, "rev-vdW-DF2": 0.14, "HSE06": 0.16}, {"member": "2.5 per nm², or 1 for each (1×1) cell of the unreconstructed face", "r²SCAN+rVV10": 0.41, "RPBE": 0.39, "rev-vdW-DF2": 0.39, "HSE06": 0.42}, {"member": "3.7 per nm², or 3/2 for each (1×1) cell of the unreconstructed face", "r²SCAN+rVV10": 0.68, "RPBE": 0.65, "rev-vdW-DF2": 0.65, "HSE06": 0.7}, {"member": "4.9 per nm², or 2 for each (1×1) cell of the unreconstructed face", "r²SCAN+rVV10": 1.08, "RPBE": 1.04, "rev-vdW-DF2": 1.05, "HSE06": 1.11}], "agreement": {"margin": 0.03, "all methods": {"on_each_member's_sign": {"agree": 5, "disagree": 0}, "on_each_pair's_order": {"agree": 10, "disagree": 0}}, "RPBE against r²SCAN+rVV10": {"on_each_member's_sign": {"agree": 5, "disagree": 0}, "on_each_pair's_order": {"agree": 10, "disagree": 0}, "mean_difference": -0.022, "mean_absolute_difference_as_percent_of_the_mean_size": 4.6, "mean_absolute_difference_in_changes_between_members_as_percent_of_their_mean_size": 3.1}, "rev-vdW-DF2 against r²SCAN+rVV10": {"on_each_member's_sign": {"agree": 5, "disagree": 0}, "on_each_pair's_order": {"agree": 10, "disagree": 0}, "mean_difference": -0.02, "mean_absolute_difference_as_percent_of_the_mean_size": 4.2, "mean_absolute_difference_in_changes_between_members_as_percent_of_their_mean_size": 2.4}, "HSE06 against r²SCAN+rVV10": {"on_each_member's_sign": {"agree": 5, "disagree": 0}, "on_each_pair's_order": {"agree": 10, "disagree": 0}, "mean_difference": 0.014, "mean_absolute_difference_as_percent_of_the_mean_size": 2.9, "mean_absolute_difference_in_changes_between_members_as_percent_of_their_mean_size": 2.7}}}, {"quantity": "the energy to take off SiF₄(g), in eV"}]}